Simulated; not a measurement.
{"series": "Adsorption of H2S on wurtzite ZnO(10-10), beyond DFT", "what_changes": "how the surface is ended", "about": "These values are gathered from the members' own records, and the series may have further members that aren't given here. A pair of members is compared in the methods that have both. The methods disagree on it if two put it in opposite orders, each by more than any stated margin, and it's otherwise too close to tell if one is within that margin. Signs are counted likewise. A percentage is null where the mean size is within the margin. Agreement between methods doesn't show that they're right.", "quantities": [{"quantity": "adsorption energy, in eV", "methods_and_checks": ["Plane-wave PAW DFT, with one adsorbate in a periodic slab's cell. A learned potential proposed the poses, r²SCAN+rVV10 relaxed the best, and the other functionals took its lowest structure, which they relaxed again on metals and left as it was elsewhere, so another form may be lower in them. Each value is for the lowest structure found in which the adsorbate stays whole, counted from the clean slab and the free adsorbate, and is negative for binding. A member that reacted in every start, or in effect in its lowest structure, is missing. Reactions weren't searched for and no barrier was calculated, so a member with no remark on a lower product may be only metastable too. Members can also differ in their cell, as each one's coverage shows, and unlike surfaces in their slab's thickness and in how fully they're ended. The methods beyond DFT are single points on r²SCAN+rVV10's structures. The RPA takes the whole slab and PBEsol's orbitals, and rSE adds renormalised single excitations. A CCSD(T)-corrected value is RPA+rSE's on the slab, or failing that r²SCAN+rVV10's, plus CCSD(T)'s difference from it on a capped cluster."], "members": [{"member": "fluorinated wurtzite ZnO(10-10), with 11.9 F per nm²", "note": "0.7 per nm²; S bonded to the surface's Zn at 2.36 Å, hydrogen-bonded, with 1 Zn–O bond of the slab opened; counted from a metastable form of the clean slab; in r²SCAN+rVV10 its class is unchecked against measurements; in RPA+rSE its class is unchecked against measurements", "RPA+rSE": -0.72, "RPA": -0.61, "r²SCAN+rVV10": -0.85, "rev-vdW-DF2": -0.83, "RPBE-D3": -0.8, "HSE06-D3": -0.82, "ωB97M-V": -0.77}, {"member": "hydroxylated wurtzite ZnO(10-10), with 3.0 terminal OH, 3.0 bridging OH and 3.0 H₂O per nm²", "note": "0.7 per nm²; hydrogen-bonded; the search also met a lower product of a reaction, at -0.69 eV in r²SCAN+rVV10; in r²SCAN+rVV10 its class is unchecked against measurements; in RPA+rSE its class is unchecked against measurements", "RPA+rSE": -0.35, "RPA": -0.21, "r²SCAN+rVV10": -0.4, "rev-vdW-DF2": -0.32, "RPBE-D3": -0.41, "HSE06-D3": -0.39, "ωB97M-V": -0.34}], "agreement": {"margin": 0.05, "all methods": {"on_each_member's_sign": {"agree": 2, "disagree": 0}, "on_each_pair's_order": {"agree": 1, "disagree": 0}}, "RPA against RPA+rSE": {"on_each_member's_sign": {"agree": 2, "disagree": 0}, "on_each_pair's_order": {"agree": 1, "disagree": 0}, "mean_difference": 0.125, "mean_absolute_difference_as_percent_of_the_mean_size": 23.4, "mean_absolute_difference_in_changes_between_members_as_percent_of_their_mean_size": 8.1}, "r²SCAN+rVV10 against RPA+rSE": {"on_each_member's_sign": {"agree": 2, "disagree": 0}, "on_each_pair's_order": {"agree": 1, "disagree": 0}, "mean_difference": -0.09, "mean_absolute_difference_as_percent_of_the_mean_size": 16.8, "mean_absolute_difference_in_changes_between_members_as_percent_of_their_mean_size": 21.6}, "rev-vdW-DF2 against RPA+rSE": {"on_each_member's_sign": {"agree": 2, "disagree": 0}, "on_each_pair's_order": {"agree": 1, "disagree": 0}, "mean_difference": -0.04, "mean_absolute_difference_as_percent_of_the_mean_size": 13.1, "mean_absolute_difference_in_changes_between_members_as_percent_of_their_mean_size": 37.8}, "RPBE-D3 against RPA+rSE": {"on_each_member's_sign": {"agree": 2, "disagree": 0}, "on_each_pair's_order": {"agree": 1, "disagree": 0}, "mean_difference": -0.07, "mean_absolute_difference_as_percent_of_the_mean_size": 13.1, "mean_absolute_difference_in_changes_between_members_as_percent_of_their_mean_size": 5.4}, "HSE06-D3 against RPA+rSE": {"on_each_member's_sign": {"agree": 2, "disagree": 0}, "on_each_pair's_order": {"agree": 1, "disagree": 0}, "mean_difference": -0.07, "mean_absolute_difference_as_percent_of_the_mean_size": 13.1, "mean_absolute_difference_in_changes_between_members_as_percent_of_their_mean_size": 16.2}, "ωB97M-V against RPA+rSE": {"on_each_member's_sign": {"agree": 2, "disagree": 0}, "on_each_pair's_order": {"agree": 1, "disagree": 0}, "mean_difference": -0.02, "mean_absolute_difference_as_percent_of_the_mean_size": 5.6, "mean_absolute_difference_in_changes_between_members_as_percent_of_their_mean_size": 16.2}}}]}